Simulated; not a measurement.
{"formula": "RaCa(BO3)F", "space_group": "Cm", "property": "Bader charges", "method": {"name": "r²SCAN, with Bader's analysis of the density", "program": "our DFT code", "known_error": "In our tests on over 100 crystals, our DFT code's and VASP's mean charges of an element differed by 0.01 e in the median, and by about 0.3 e at most, in perchlorates, where our DFT code's match a calculation with all the electrons."}, "notes": ["A Bader charge is not an oxidation state: in a salt it's usually smaller, and in an alloy it also counts how the atoms share the space.", "Our own script averages the atoms' charges, and gives any maximum of the density on a bond between two like atoms of a non-metal or metalloid to those atoms.", "The values leave out spin–orbit coupling.", "The remaining notes are on the crystal's structure and ground state.", "Nearly all the compounds of Ra from which the hull is built are copies of like elements' compounds, so a missing competing phase is likelier than usual.", "The gap in r²SCAN is typically 20 to 30% too narrow, by our tests."], "structure": {"cell": {"a": 8.943, "b": 15.985, "c": 4.464, "beta": 90.92}, "sites": [["Ra", "2a", 0, 0, 0], ["Ra", "4b", 0.076, 0.3513, 0.9601], ["Ca", "2a", 0.3318, 0, 0.5014], ["Ca", "4b", 0.4094, 0.3055, 0.459], ["B", "2a", 0.7118, 0, 0.4788], ["B", "4b", 0.2181, 0.1641, 0.4709], ["O", "2a", 0.583, 0, 0.6441], ["O", "4b", 0.1221, 0.0962, 0.4817], ["O", "4b", 0.1605, 0.2445, 0.4689], ["O", "4b", 0.277, 0.4256, 0.3973], ["O", "4b", 0.3712, 0.1524, 0.4626], ["F", "2a", 0.3204, 0, 0.0022], ["F", "4b", 0.4033, 0.3091, 0.9573]], "relaxed_in": "r²SCAN", "starting_structure": "a guess, made by putting other elements into another crystal's structure, with its cell estimated from like compounds, by learned potentials and a fit to DFT's volumes"}, "values": {"mean_charges_e": {"Ra": 1.69, "Ca": 1.61, "B": 2.39, "O": -1.61, "F": -0.86}, "mean_basin_volumes_Å3": {"Ra": 28.1, "Ca": 11.1, "B": 1.8, "O": 16.4, "F": 15.7}}, "ground_state": {"method": "r²SCAN", "program": "our DFT code", "energy_above_hull_meV_per_atom": 0, "magnetic_order": "none"}, "run_times": {"this_property": ["Our DFT code, r²SCAN single point with Bader charges (21 atoms, 144 k-points): 46 s on 16 vCPUs (Intel Xeon)."]}}